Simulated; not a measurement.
{"series": "Thermal ALD from Ni(Me-amd)2 and SiH2I2", "what_changes": "the film or its face", "about": "These values are gathered from the members' own records, and the series may have further members that aren't given here. A pair of members is compared in the methods that have both. The methods disagree on it if two put it in opposite orders, each by more than any stated margin, and it's otherwise too close to tell if one is within that margin. Signs are counted likewise. A percentage is null where the mean size is within the margin. Agreement between methods doesn't show that they're right.", "quantities": [{"quantity": "the lowest temperature at which the precursor by itself goes on depositing its metal, or a carbide, nitride, oxide or phosphide of it, in K", "methods_and_checks": ["Our own mean-field simulations of thermal ALD on one face of the film, every 25 °C from 50 to 650 °C, with rate constants from plane-wave DFT: rev-vdW-DF2's structures and vibrations, and each functional's single points. Doses are 10 Pa of the precursor for 2 s and 100 Pa of each co-reactant for 10 s. optB88-vdW is close kin to rev-vdW-DF2, and RPBE has no dispersion, which can give a molecule a false barrier to landing. The model has only the film's own surface and buries free carbon only where a quantity says so, so it can miss the decomposition that ends a real window. It assumes that by-products never return, so that an uphill cycle can run, that a dose of Si or B limits itself, and that just one layer of a compound film can react in a cycle, and mixes freely. It also assumes that H and a co-reactant's own species don't crowd the precursor's, though in DFT's layers they do. Many windows rest on that, so a note gives rev-vdW-DF2's value with shared crowding where it differs. Each cycle has its own list of steps, whose choice can change a carbon-bearing precursor's growth hundreds of times, and decide whether there is any. A full layer can jam, since a step's products need their whole size in it, which can give a false lack of growth. Growth can be very sensitive to those sizes: making one residue 7% smaller cut one cycle's a hundredfold, and giving fragments that differ only in H their own sizes, in place of one, moved some onsets by over 200 K, in several functionals alike. Growth counts as the film's where it's near its composition, the precursor doesn't go on depositing with its residues, and no one foreign solid stays favoured, with over one atom a nm² of its foreign elements on the face, through all the doses (in unlimited growth, the precursor's) of the last cycle, or of most of the last ones where they swing. One usually is after some dose, so a real film may be impure. Growth doesn't count as self-limited where a longer dose of the precursor, or of a co-reactant with Al or Zn, was found to raise the deposit steeply, to several layers. All four functionals put every checked deposition from a halide, a carbonyl or RuO4 too far uphill, by about half of its enthalpy's mean size, so a lack of growth, or etching, may be false even where they agree. This model missed our pass mark against published processes (70% of each outcome right, and temperatures within 50 K, better than guessing their median and 75% in order). So did an earlier version, whose cases guided its changes. It ran at its own doses, on flat faces, and is fitted to no case, but wasn't built blind to any. Growth counted, self-limited or not, at any temperature that the paper tried, unless one foreign solid stayed favoured. The figures are rev-vdW-DF2's. Its new cases are too few for a pass. Of 6 processes that grew the metal, it grew it in 3, but all of those are just old cases with one more dose. In 6 that grew an oxide or a nitride, it grew no metal, but nothing else either. For 7 precursors, its temperatures of decomposition were a mean 219 K from the published ones (42% of the absolute temperature; +162 K with its sign), or 120 K (23%; +40 K) if their carbon can become graphite, against 85 K for guessing their median. Many of the published ones are only upper bounds, and one is disputed. On the old cases, which are no test of the changes, it grew the metal in 19 of the 24 that did (RPBE in 4, and rev-vdW-DF2 in 2 if every adsorbate crowds every other), and wrongly in 3 of the 11 that didn't. It was off by 78 K (16%; +58 K) in 18 lowest reported temperatures of growth, against 47 K for guessing, and by 267 K (50%; +255 K) in 8 of decomposition, or 126 K (24%; +37 K) with graphite, against 86 K. Temperatures outside 50 to 650 °C count as those ends, and without graphite 9 of the 15 precursors didn't decompose below 650 °C. Most of the processes that grew the metal burn the ligands of Ru, Rh or Ir, and none confirms the model's growth from a chloride, or of a silicide or an aluminide. The model also missed our pass mark on published processes for Co, Cu, Ni, Pt, W and four nitrides, with no silicide or aluminide among them. They were listed beforehand, but the model was then changed after runs on closely related cycles, and a few weren't calculated. In rev-vdW-DF2 it grew the metal in 13 of 15 that did (7 if every adsorbate crowds every other, and 4 in RPBE), though two of those were only a Cu precursor's own decomposition. The count stayed at 13 until more of nitrogen's steps were added, which made it 14, but that came after these results had been seen, so the gain is no test. It grew the metal in just 2 of 12 more that had been set aside as poorer tests. It grew a conducting nitride in 2 of 10 that did, and only from 450 °C. Of 28 that gave an oxide, another nitride or nothing, it wrongly grew the conductor in 11 (4 with that crowding), and nothing in 14. With O₂ or O₃ as the only co-reactant, all 12 processes of Co, Cu, Ni and W really gave oxides, but it gave the metal in 7. It was off by a mean 122 K (23% of the absolute temperature; +89 K with its sign) in 11 lowest reported temperatures of growth, most of all on the nitrides, against 79 K for guessing their median. In 11 temperatures of decomposition, many only bounds and none on Cu or Ni, it was off by 264 K (51%; +264 K), or 135 K (26%; +84 K) with graphite, against 66 K. Those figures count as 650 °C the 2 that didn't grow below that, and the 7 that didn't decompose (1 with graphite)."], "members": [{"member": "NiSi(010)", "note": "Any metal from the precursor by itself grows at this compound face's rates, though it would soon cover the face, so such growth may be false. As the precursor lands, a ligand already lets go of much of its hold on the metal, so its binding includes that, and its first barriers aren't those of the whole molecule. Whether a search finds such a form is partly chance, and can make similar precursors' binding differ by over 2 eV. The precursor's carbon has no sink in the model's main runs, so any that stays shuts the face, and limits the growth by assumption. A lack of deposition by the precursor alone, or a window's upper end, is therefore no sign that it's stable. In the other limit, if its carbon can also become graphite with no barrier, which may be too easy, the precursor alone first goes on depositing at 175 °C in rev-vdW-DF2. Only bare C atoms and chains become graphite, so any other fragments can jam the face, and delay that by over 100 K. Near or below the simulated amounts of Ni*, DFT's layers rebuild the face or react, so their saturation is unsure, and a real face may go on reacting.", "rev-vdW-DF2": 448.0, "r²SCAN+rVV10": 473.0, "optB88-vdW": 448.0, "RPBE": 423.0}, {"member": "NiSi(111)", "note": "With shared crowding, 448 K. Any metal from the precursor by itself grows at this compound face's rates, though it would soon cover the face, so such growth may be false. As the precursor lands, a ligand already lets go of much of its hold on the metal, so its binding includes that, and its first barriers aren't those of the whole molecule. Whether a search finds such a form is partly chance, and can make similar precursors' binding differ by over 2 eV. The precursor's carbon has no sink in the model's main runs, so any that stays shuts the face, and limits the growth by assumption. A lack of deposition by the precursor alone, or a window's upper end, is therefore no sign that it's stable. In the other limit, if its carbon can also become graphite with no barrier, which may be too easy, the precursor alone first goes on depositing at 150 °C in rev-vdW-DF2. Only bare C atoms and chains become graphite, so any other fragments can jam the face, and delay that by over 100 K.", "rev-vdW-DF2": 423.0, "r²SCAN+rVV10": 423.0, "optB88-vdW": 448.0, "RPBE": 523.0}, {"member": "NiSi₂(111)", "note": "With shared crowding, 748 K. Any metal from the precursor by itself grows at this compound face's rates, though it would soon cover the face, so such growth may be false. As the precursor lands, a ligand already lets go of much of its hold on the metal, so its binding includes that, and its first barriers aren't those of the whole molecule. Whether a search finds such a form is partly chance, and can make similar precursors' binding differ by over 2 eV. The precursor's carbon has no sink in the model's main runs, so any that stays shuts the face, and limits the growth by assumption. A lack of deposition by the precursor alone, or a window's upper end, is therefore no sign that it's stable. In the other limit, if its carbon can also become graphite with no barrier, which may be too easy, the precursor alone first goes on depositing at 325 °C in rev-vdW-DF2. Only bare C atoms and chains become graphite, so any other fragments can jam the face, and delay that by over 100 K. Near or below the simulated amounts of Ni*, DFT's layers rebuild the face or react, so their saturation is unsure, and a real face may go on reacting.", "rev-vdW-DF2": 598.0, "r²SCAN+rVV10": 623.0, "optB88-vdW": 573.0, "RPBE": 673.0}, {"member": "δ-Ni₂Si(100)", "note": "Perhaps lower in rev-vdW-DF2, r²SCAN+rVV10, optB88-vdW and RPBE. Any metal from the precursor by itself grows at this compound face's rates, though it would soon cover the face, so such growth may be false. As the precursor lands, a ligand already lets go of much of its hold on the metal, so its binding includes that, and its first barriers aren't those of the whole molecule. Whether a search finds such a form is partly chance, and can make similar precursors' binding differ by over 2 eV. The precursor's carbon has no sink in the model's main runs, so any that stays shuts the face, and limits the growth by assumption. A lack of deposition by the precursor alone, or a window's upper end, is therefore no sign that it's stable. In the other limit, if its carbon can also become graphite with no barrier, which may be too easy, the precursor alone first goes on depositing at 50 °C in rev-vdW-DF2. Only bare C atoms and chains become graphite, so any other fragments can jam the face, and delay that by over 100 K.", "rev-vdW-DF2": 323.0, "r²SCAN+rVV10": 323.0, "optB88-vdW": 323.0, "RPBE": 323.0}], "agreement": {"margin": 25.0, "all methods but RPBE": {"on_each_member's_sign": {"agree": 4, "disagree": 0}, "on_each_pair's_order": {"agree": 5, "disagree": 0, "too_close_to_tell": 1}}, "all methods": {"on_each_member's_sign": {"agree": 4, "disagree": 0}, "on_each_pair's_order": {"agree": 5, "disagree": 1}}, "r²SCAN+rVV10 against rev-vdW-DF2": {"on_each_member's_sign": {"agree": 4, "disagree": 0}, "on_each_pair's_order": {"agree": 5, "disagree": 0, "too_close_to_tell": 1}, "mean_difference": 12.5, "mean_absolute_difference_as_percent_of_the_mean_size": 2.8, "mean_absolute_difference_in_changes_between_members_as_percent_of_their_mean_size": 11.8}, "optB88-vdW against rev-vdW-DF2": {"on_each_member's_sign": {"agree": 4, "disagree": 0}, "on_each_pair's_order": {"agree": 5, "disagree": 0, "too_close_to_tell": 1}, "mean_difference": 0.0, "mean_absolute_difference_as_percent_of_the_mean_size": 2.8, "mean_absolute_difference_in_changes_between_members_as_percent_of_their_mean_size": 17.6}, "RPBE against rev-vdW-DF2": {"on_each_member's_sign": {"agree": 4, "disagree": 0}, "on_each_pair's_order": {"agree": 5, "disagree": 0, "too_close_to_tell": 1}, "mean_difference": 37.5, "mean_absolute_difference_as_percent_of_the_mean_size": 11.2, "mean_absolute_difference_in_changes_between_members_as_percent_of_their_mean_size": 52.9}}}, {"quantity": "the lowest temperature at which one dose of the precursor by itself leaves a C atom a nm² in broken ligands, in K", "methods_and_checks": ["Our own mean-field simulations of thermal ALD on one face of the film, every 25 °C from 50 to 650 °C, with rate constants from plane-wave DFT: rev-vdW-DF2's structures and vibrations, and each functional's single points. Doses are 10 Pa of the precursor for 2 s and 100 Pa of each co-reactant for 10 s. optB88-vdW is close kin to rev-vdW-DF2, and RPBE has no dispersion, which can give a molecule a false barrier to landing. The model has only the film's own surface and buries free carbon only where a quantity says so, so it can miss the decomposition that ends a real window. It assumes that by-products never return, so that an uphill cycle can run, that a dose of Si or B limits itself, and that just one layer of a compound film can react in a cycle, and mixes freely. It also assumes that H and a co-reactant's own species don't crowd the precursor's, though in DFT's layers they do. Many windows rest on that, so a note gives rev-vdW-DF2's value with shared crowding where it differs. Each cycle has its own list of steps, whose choice can change a carbon-bearing precursor's growth hundreds of times, and decide whether there is any. A full layer can jam, since a step's products need their whole size in it, which can give a false lack of growth. Growth can be very sensitive to those sizes: making one residue 7% smaller cut one cycle's a hundredfold, and giving fragments that differ only in H their own sizes, in place of one, moved some onsets by over 200 K, in several functionals alike. Growth counts as the film's where it's near its composition, the precursor doesn't go on depositing with its residues, and no one foreign solid stays favoured, with over one atom a nm² of its foreign elements on the face, through all the doses (in unlimited growth, the precursor's) of the last cycle, or of most of the last ones where they swing. One usually is after some dose, so a real film may be impure. Growth doesn't count as self-limited where a longer dose of the precursor, or of a co-reactant with Al or Zn, was found to raise the deposit steeply, to several layers. All four functionals put every checked deposition from a halide, a carbonyl or RuO4 too far uphill, by about half of its enthalpy's mean size, so a lack of growth, or etching, may be false even where they agree. This model missed our pass mark against published processes (70% of each outcome right, and temperatures within 50 K, better than guessing their median and 75% in order). So did an earlier version, whose cases guided its changes. It ran at its own doses, on flat faces, and is fitted to no case, but wasn't built blind to any. Growth counted, self-limited or not, at any temperature that the paper tried, unless one foreign solid stayed favoured. The figures are rev-vdW-DF2's. Its new cases are too few for a pass. Of 6 processes that grew the metal, it grew it in 3, but all of those are just old cases with one more dose. In 6 that grew an oxide or a nitride, it grew no metal, but nothing else either. For 7 precursors, its temperatures of decomposition were a mean 219 K from the published ones (42% of the absolute temperature; +162 K with its sign), or 120 K (23%; +40 K) if their carbon can become graphite, against 85 K for guessing their median. Many of the published ones are only upper bounds, and one is disputed. On the old cases, which are no test of the changes, it grew the metal in 19 of the 24 that did (RPBE in 4, and rev-vdW-DF2 in 2 if every adsorbate crowds every other), and wrongly in 3 of the 11 that didn't. It was off by 78 K (16%; +58 K) in 18 lowest reported temperatures of growth, against 47 K for guessing, and by 267 K (50%; +255 K) in 8 of decomposition, or 126 K (24%; +37 K) with graphite, against 86 K. Temperatures outside 50 to 650 °C count as those ends, and without graphite 9 of the 15 precursors didn't decompose below 650 °C. Most of the processes that grew the metal burn the ligands of Ru, Rh or Ir, and none confirms the model's growth from a chloride, or of a silicide or an aluminide. The model also missed our pass mark on published processes for Co, Cu, Ni, Pt, W and four nitrides, with no silicide or aluminide among them. They were listed beforehand, but the model was then changed after runs on closely related cycles, and a few weren't calculated. In rev-vdW-DF2 it grew the metal in 13 of 15 that did (7 if every adsorbate crowds every other, and 4 in RPBE), though two of those were only a Cu precursor's own decomposition. The count stayed at 13 until more of nitrogen's steps were added, which made it 14, but that came after these results had been seen, so the gain is no test. It grew the metal in just 2 of 12 more that had been set aside as poorer tests. It grew a conducting nitride in 2 of 10 that did, and only from 450 °C. Of 28 that gave an oxide, another nitride or nothing, it wrongly grew the conductor in 11 (4 with that crowding), and nothing in 14. With O₂ or O₃ as the only co-reactant, all 12 processes of Co, Cu, Ni and W really gave oxides, but it gave the metal in 7. It was off by a mean 122 K (23% of the absolute temperature; +89 K with its sign) in 11 lowest reported temperatures of growth, most of all on the nitrides, against 79 K for guessing their median. In 11 temperatures of decomposition, many only bounds and none on Cu or Ni, it was off by 264 K (51%; +264 K), or 135 K (26%; +84 K) with graphite, against 66 K. Those figures count as 650 °C the 2 that didn't grow below that, and the 7 that didn't decompose (1 with graphite)."], "members": [{"member": "NiSi(010)", "note": "Perhaps lower in rev-vdW-DF2, r²SCAN+rVV10, optB88-vdW and RPBE. With shared crowding, 348 K. Any metal from the precursor by itself grows at this compound face's rates, though it would soon cover the face, so such growth may be false. As the precursor lands, a ligand already lets go of much of its hold on the metal, so its binding includes that, and its first barriers aren't those of the whole molecule. Whether a search finds such a form is partly chance, and can make similar precursors' binding differ by over 2 eV. The precursor's carbon has no sink in the model's main runs, so any that stays shuts the face, and limits the growth by assumption. A lack of deposition by the precursor alone, or a window's upper end, is therefore no sign that it's stable. In the other limit, if its carbon can also become graphite with no barrier, which may be too easy, the precursor alone first goes on depositing at 175 °C in rev-vdW-DF2. Only bare C atoms and chains become graphite, so any other fragments can jam the face, and delay that by over 100 K. Near or below the simulated amounts of Ni*, DFT's layers rebuild the face or react, so their saturation is unsure, and a real face may go on reacting.", "rev-vdW-DF2": 323.0, "r²SCAN+rVV10": 323.0, "optB88-vdW": 323.0, "RPBE": 323.0}, {"member": "NiSi(111)", "note": "Perhaps lower in rev-vdW-DF2, r²SCAN+rVV10, optB88-vdW and RPBE. Any metal from the precursor by itself grows at this compound face's rates, though it would soon cover the face, so such growth may be false. As the precursor lands, a ligand already lets go of much of its hold on the metal, so its binding includes that, and its first barriers aren't those of the whole molecule. Whether a search finds such a form is partly chance, and can make similar precursors' binding differ by over 2 eV. The precursor's carbon has no sink in the model's main runs, so any that stays shuts the face, and limits the growth by assumption. A lack of deposition by the precursor alone, or a window's upper end, is therefore no sign that it's stable. In the other limit, if its carbon can also become graphite with no barrier, which may be too easy, the precursor alone first goes on depositing at 150 °C in rev-vdW-DF2. Only bare C atoms and chains become graphite, so any other fragments can jam the face, and delay that by over 100 K.", "rev-vdW-DF2": 323.0, "r²SCAN+rVV10": 323.0, "optB88-vdW": 323.0, "RPBE": 323.0}, {"member": "NiSi₂(111)", "note": "Perhaps lower in rev-vdW-DF2, r²SCAN+rVV10, optB88-vdW and RPBE. With shared crowding, 398 K. Any metal from the precursor by itself grows at this compound face's rates, though it would soon cover the face, so such growth may be false. As the precursor lands, a ligand already lets go of much of its hold on the metal, so its binding includes that, and its first barriers aren't those of the whole molecule. Whether a search finds such a form is partly chance, and can make similar precursors' binding differ by over 2 eV. The precursor's carbon has no sink in the model's main runs, so any that stays shuts the face, and limits the growth by assumption. A lack of deposition by the precursor alone, or a window's upper end, is therefore no sign that it's stable. In the other limit, if its carbon can also become graphite with no barrier, which may be too easy, the precursor alone first goes on depositing at 325 °C in rev-vdW-DF2. Only bare C atoms and chains become graphite, so any other fragments can jam the face, and delay that by over 100 K. Near or below the simulated amounts of Ni*, DFT's layers rebuild the face or react, so their saturation is unsure, and a real face may go on reacting.", "rev-vdW-DF2": 323.0, "r²SCAN+rVV10": 323.0, "optB88-vdW": 323.0, "RPBE": 323.0}, {"member": "δ-Ni₂Si(100)", "note": "Perhaps lower in rev-vdW-DF2, r²SCAN+rVV10, optB88-vdW and RPBE. Any metal from the precursor by itself grows at this compound face's rates, though it would soon cover the face, so such growth may be false. As the precursor lands, a ligand already lets go of much of its hold on the metal, so its binding includes that, and its first barriers aren't those of the whole molecule. Whether a search finds such a form is partly chance, and can make similar precursors' binding differ by over 2 eV. The precursor's carbon has no sink in the model's main runs, so any that stays shuts the face, and limits the growth by assumption. A lack of deposition by the precursor alone, or a window's upper end, is therefore no sign that it's stable. In the other limit, if its carbon can also become graphite with no barrier, which may be too easy, the precursor alone first goes on depositing at 50 °C in rev-vdW-DF2. Only bare C atoms and chains become graphite, so any other fragments can jam the face, and delay that by over 100 K.", "rev-vdW-DF2": 323.0, "r²SCAN+rVV10": 323.0, "optB88-vdW": 323.0, "RPBE": 323.0}], "agreement": {"margin": 25.0, "all methods but RPBE": {"on_each_member's_sign": {"agree": 4, "disagree": 0}, "on_each_pair's_order": {"agree": 0, "disagree": 0, "too_close_to_tell": 6}}, "all methods": {"on_each_member's_sign": {"agree": 4, "disagree": 0}, "on_each_pair's_order": {"agree": 0, "disagree": 0, "too_close_to_tell": 6}}, "r²SCAN+rVV10 against rev-vdW-DF2": {"on_each_member's_sign": {"agree": 4, "disagree": 0}, "on_each_pair's_order": {"agree": 0, "disagree": 0, "too_close_to_tell": 6}, "mean_difference": 0.0, "mean_absolute_difference_as_percent_of_the_mean_size": 0.0, "mean_absolute_difference_in_changes_between_members_as_percent_of_their_mean_size": null}, "optB88-vdW against rev-vdW-DF2": {"on_each_member's_sign": {"agree": 4, "disagree": 0}, "on_each_pair's_order": {"agree": 0, "disagree": 0, "too_close_to_tell": 6}, "mean_difference": 0.0, "mean_absolute_difference_as_percent_of_the_mean_size": 0.0, "mean_absolute_difference_in_changes_between_members_as_percent_of_their_mean_size": null}, "RPBE against rev-vdW-DF2": {"on_each_member's_sign": {"agree": 4, "disagree": 0}, "on_each_pair's_order": {"agree": 0, "disagree": 0, "too_close_to_tell": 6}, "mean_difference": 0.0, "mean_absolute_difference_as_percent_of_the_mean_size": 0.0, "mean_absolute_difference_in_changes_between_members_as_percent_of_their_mean_size": null}}}, {"quantity": "the lowest temperature at which the precursor by itself goes on depositing if its carbon can also become graphite with no barrier, in K", "methods_and_checks": ["Our own mean-field simulations of thermal ALD on one face of the film, every 25 °C from 50 to 650 °C, with rate constants from plane-wave DFT: rev-vdW-DF2's structures and vibrations, and each functional's single points. Doses are 10 Pa of the precursor for 2 s and 100 Pa of each co-reactant for 10 s. optB88-vdW is close kin to rev-vdW-DF2, and RPBE has no dispersion, which can give a molecule a false barrier to landing. The model has only the film's own surface and buries free carbon only where a quantity says so, so it can miss the decomposition that ends a real window. It assumes that by-products never return, so that an uphill cycle can run, that a dose of Si or B limits itself, and that just one layer of a compound film can react in a cycle, and mixes freely. It also assumes that H and a co-reactant's own species don't crowd the precursor's, though in DFT's layers they do. Many windows rest on that, so a note gives rev-vdW-DF2's value with shared crowding where it differs. Each cycle has its own list of steps, whose choice can change a carbon-bearing precursor's growth hundreds of times, and decide whether there is any. A full layer can jam, since a step's products need their whole size in it, which can give a false lack of growth. Growth can be very sensitive to those sizes: making one residue 7% smaller cut one cycle's a hundredfold, and giving fragments that differ only in H their own sizes, in place of one, moved some onsets by over 200 K, in several functionals alike. Growth counts as the film's where it's near its composition, the precursor doesn't go on depositing with its residues, and no one foreign solid stays favoured, with over one atom a nm² of its foreign elements on the face, through all the doses (in unlimited growth, the precursor's) of the last cycle, or of most of the last ones where they swing. One usually is after some dose, so a real film may be impure. Growth doesn't count as self-limited where a longer dose of the precursor, or of a co-reactant with Al or Zn, was found to raise the deposit steeply, to several layers. All four functionals put every checked deposition from a halide, a carbonyl or RuO4 too far uphill, by about half of its enthalpy's mean size, so a lack of growth, or etching, may be false even where they agree. This model missed our pass mark against published processes (70% of each outcome right, and temperatures within 50 K, better than guessing their median and 75% in order). So did an earlier version, whose cases guided its changes. It ran at its own doses, on flat faces, and is fitted to no case, but wasn't built blind to any. Growth counted, self-limited or not, at any temperature that the paper tried, unless one foreign solid stayed favoured. The figures are rev-vdW-DF2's. Its new cases are too few for a pass. Of 6 processes that grew the metal, it grew it in 3, but all of those are just old cases with one more dose. In 6 that grew an oxide or a nitride, it grew no metal, but nothing else either. For 7 precursors, its temperatures of decomposition were a mean 219 K from the published ones (42% of the absolute temperature; +162 K with its sign), or 120 K (23%; +40 K) if their carbon can become graphite, against 85 K for guessing their median. Many of the published ones are only upper bounds, and one is disputed. On the old cases, which are no test of the changes, it grew the metal in 19 of the 24 that did (RPBE in 4, and rev-vdW-DF2 in 2 if every adsorbate crowds every other), and wrongly in 3 of the 11 that didn't. It was off by 78 K (16%; +58 K) in 18 lowest reported temperatures of growth, against 47 K for guessing, and by 267 K (50%; +255 K) in 8 of decomposition, or 126 K (24%; +37 K) with graphite, against 86 K. Temperatures outside 50 to 650 °C count as those ends, and without graphite 9 of the 15 precursors didn't decompose below 650 °C. Most of the processes that grew the metal burn the ligands of Ru, Rh or Ir, and none confirms the model's growth from a chloride, or of a silicide or an aluminide. The model also missed our pass mark on published processes for Co, Cu, Ni, Pt, W and four nitrides, with no silicide or aluminide among them. They were listed beforehand, but the model was then changed after runs on closely related cycles, and a few weren't calculated. In rev-vdW-DF2 it grew the metal in 13 of 15 that did (7 if every adsorbate crowds every other, and 4 in RPBE), though two of those were only a Cu precursor's own decomposition. The count stayed at 13 until more of nitrogen's steps were added, which made it 14, but that came after these results had been seen, so the gain is no test. It grew the metal in just 2 of 12 more that had been set aside as poorer tests. It grew a conducting nitride in 2 of 10 that did, and only from 450 °C. Of 28 that gave an oxide, another nitride or nothing, it wrongly grew the conductor in 11 (4 with that crowding), and nothing in 14. With O₂ or O₃ as the only co-reactant, all 12 processes of Co, Cu, Ni and W really gave oxides, but it gave the metal in 7. It was off by a mean 122 K (23% of the absolute temperature; +89 K with its sign) in 11 lowest reported temperatures of growth, most of all on the nitrides, against 79 K for guessing their median. In 11 temperatures of decomposition, many only bounds and none on Cu or Ni, it was off by 264 K (51%; +264 K), or 135 K (26%; +84 K) with graphite, against 66 K. Those figures count as 650 °C the 2 that didn't grow below that, and the 7 that didn't decompose (1 with graphite)."], "members": [{"member": "NiSi(010)", "note": "Any metal from the precursor by itself grows at this compound face's rates, though it would soon cover the face, so such growth may be false. As the precursor lands, a ligand already lets go of much of its hold on the metal, so its binding includes that, and its first barriers aren't those of the whole molecule. Whether a search finds such a form is partly chance, and can make similar precursors' binding differ by over 2 eV. The precursor's carbon has no sink in the model's main runs, so any that stays shuts the face, and limits the growth by assumption. A lack of deposition by the precursor alone, or a window's upper end, is therefore no sign that it's stable. In the other limit, if its carbon can also become graphite with no barrier, which may be too easy, the precursor alone first goes on depositing at 175 °C in rev-vdW-DF2. Only bare C atoms and chains become graphite, so any other fragments can jam the face, and delay that by over 100 K. Near or below the simulated amounts of Ni*, DFT's layers rebuild the face or react, so their saturation is unsure, and a real face may go on reacting.", "rev-vdW-DF2": 448.0, "r²SCAN+rVV10": 473.0, "optB88-vdW": 448.0, "RPBE": 423.0}, {"member": "NiSi(111)", "note": "With shared crowding, 448 K. Any metal from the precursor by itself grows at this compound face's rates, though it would soon cover the face, so such growth may be false. As the precursor lands, a ligand already lets go of much of its hold on the metal, so its binding includes that, and its first barriers aren't those of the whole molecule. Whether a search finds such a form is partly chance, and can make similar precursors' binding differ by over 2 eV. The precursor's carbon has no sink in the model's main runs, so any that stays shuts the face, and limits the growth by assumption. A lack of deposition by the precursor alone, or a window's upper end, is therefore no sign that it's stable. In the other limit, if its carbon can also become graphite with no barrier, which may be too easy, the precursor alone first goes on depositing at 150 °C in rev-vdW-DF2. Only bare C atoms and chains become graphite, so any other fragments can jam the face, and delay that by over 100 K.", "rev-vdW-DF2": 423.0, "r²SCAN+rVV10": 423.0, "optB88-vdW": 448.0, "RPBE": 523.0}, {"member": "NiSi₂(111)", "note": "With shared crowding, 748 K. Any metal from the precursor by itself grows at this compound face's rates, though it would soon cover the face, so such growth may be false. As the precursor lands, a ligand already lets go of much of its hold on the metal, so its binding includes that, and its first barriers aren't those of the whole molecule. Whether a search finds such a form is partly chance, and can make similar precursors' binding differ by over 2 eV. The precursor's carbon has no sink in the model's main runs, so any that stays shuts the face, and limits the growth by assumption. A lack of deposition by the precursor alone, or a window's upper end, is therefore no sign that it's stable. In the other limit, if its carbon can also become graphite with no barrier, which may be too easy, the precursor alone first goes on depositing at 325 °C in rev-vdW-DF2. Only bare C atoms and chains become graphite, so any other fragments can jam the face, and delay that by over 100 K. Near or below the simulated amounts of Ni*, DFT's layers rebuild the face or react, so their saturation is unsure, and a real face may go on reacting.", "rev-vdW-DF2": 598.0, "r²SCAN+rVV10": 623.0, "optB88-vdW": 573.0, "RPBE": 673.0}, {"member": "δ-Ni₂Si(100)", "note": "Perhaps lower in rev-vdW-DF2, r²SCAN+rVV10, optB88-vdW and RPBE. Any metal from the precursor by itself grows at this compound face's rates, though it would soon cover the face, so such growth may be false. As the precursor lands, a ligand already lets go of much of its hold on the metal, so its binding includes that, and its first barriers aren't those of the whole molecule. Whether a search finds such a form is partly chance, and can make similar precursors' binding differ by over 2 eV. The precursor's carbon has no sink in the model's main runs, so any that stays shuts the face, and limits the growth by assumption. A lack of deposition by the precursor alone, or a window's upper end, is therefore no sign that it's stable. In the other limit, if its carbon can also become graphite with no barrier, which may be too easy, the precursor alone first goes on depositing at 50 °C in rev-vdW-DF2. Only bare C atoms and chains become graphite, so any other fragments can jam the face, and delay that by over 100 K.", "rev-vdW-DF2": 323.0, "r²SCAN+rVV10": 323.0, "optB88-vdW": 323.0, "RPBE": 323.0}], "agreement": {"margin": 25.0, "all methods but RPBE": {"on_each_member's_sign": {"agree": 4, "disagree": 0}, "on_each_pair's_order": {"agree": 5, "disagree": 0, "too_close_to_tell": 1}}, "all methods": {"on_each_member's_sign": {"agree": 4, "disagree": 0}, "on_each_pair's_order": {"agree": 5, "disagree": 1}}, "r²SCAN+rVV10 against rev-vdW-DF2": {"on_each_member's_sign": {"agree": 4, "disagree": 0}, "on_each_pair's_order": {"agree": 5, "disagree": 0, "too_close_to_tell": 1}, "mean_difference": 12.5, "mean_absolute_difference_as_percent_of_the_mean_size": 2.8, "mean_absolute_difference_in_changes_between_members_as_percent_of_their_mean_size": 11.8}, "optB88-vdW against rev-vdW-DF2": {"on_each_member's_sign": {"agree": 4, "disagree": 0}, "on_each_pair's_order": {"agree": 5, "disagree": 0, "too_close_to_tell": 1}, "mean_difference": 0.0, "mean_absolute_difference_as_percent_of_the_mean_size": 2.8, "mean_absolute_difference_in_changes_between_members_as_percent_of_their_mean_size": 17.6}, "RPBE against rev-vdW-DF2": {"on_each_member's_sign": {"agree": 4, "disagree": 0}, "on_each_pair's_order": {"agree": 5, "disagree": 0, "too_close_to_tell": 1}, "mean_difference": 37.5, "mean_absolute_difference_as_percent_of_the_mean_size": 11.2, "mean_absolute_difference_in_changes_between_members_as_percent_of_their_mean_size": 52.9}}}, {"quantity": "the width of the film's window of self-limited growth up to 400 °C, in K (25 for each temperature in it)", "methods_and_checks": ["Our own mean-field simulations of thermal ALD on one face of the film, every 25 °C from 50 to 650 °C, with rate constants from plane-wave DFT: rev-vdW-DF2's structures and vibrations, and each functional's single points. Doses are 10 Pa of the precursor for 2 s and 100 Pa of each co-reactant for 10 s. optB88-vdW is close kin to rev-vdW-DF2, and RPBE has no dispersion, which can give a molecule a false barrier to landing. The model has only the film's own surface and buries free carbon only where a quantity says so, so it can miss the decomposition that ends a real window. It assumes that by-products never return, so that an uphill cycle can run, that a dose of Si or B limits itself, and that just one layer of a compound film can react in a cycle, and mixes freely. It also assumes that H and a co-reactant's own species don't crowd the precursor's, though in DFT's layers they do. Many windows rest on that, so a note gives rev-vdW-DF2's value with shared crowding where it differs. Each cycle has its own list of steps, whose choice can change a carbon-bearing precursor's growth hundreds of times, and decide whether there is any. A full layer can jam, since a step's products need their whole size in it, which can give a false lack of growth. Growth can be very sensitive to those sizes: making one residue 7% smaller cut one cycle's a hundredfold, and giving fragments that differ only in H their own sizes, in place of one, moved some onsets by over 200 K, in several functionals alike. Growth counts as the film's where it's near its composition, the precursor doesn't go on depositing with its residues, and no one foreign solid stays favoured, with over one atom a nm² of its foreign elements on the face, through all the doses (in unlimited growth, the precursor's) of the last cycle, or of most of the last ones where they swing. One usually is after some dose, so a real film may be impure. Growth doesn't count as self-limited where a longer dose of the precursor, or of a co-reactant with Al or Zn, was found to raise the deposit steeply, to several layers. All four functionals put every checked deposition from a halide, a carbonyl or RuO4 too far uphill, by about half of its enthalpy's mean size, so a lack of growth, or etching, may be false even where they agree. This model missed our pass mark against published processes (70% of each outcome right, and temperatures within 50 K, better than guessing their median and 75% in order). So did an earlier version, whose cases guided its changes. It ran at its own doses, on flat faces, and is fitted to no case, but wasn't built blind to any. Growth counted, self-limited or not, at any temperature that the paper tried, unless one foreign solid stayed favoured. The figures are rev-vdW-DF2's. Its new cases are too few for a pass. Of 6 processes that grew the metal, it grew it in 3, but all of those are just old cases with one more dose. In 6 that grew an oxide or a nitride, it grew no metal, but nothing else either. For 7 precursors, its temperatures of decomposition were a mean 219 K from the published ones (42% of the absolute temperature; +162 K with its sign), or 120 K (23%; +40 K) if their carbon can become graphite, against 85 K for guessing their median. Many of the published ones are only upper bounds, and one is disputed. On the old cases, which are no test of the changes, it grew the metal in 19 of the 24 that did (RPBE in 4, and rev-vdW-DF2 in 2 if every adsorbate crowds every other), and wrongly in 3 of the 11 that didn't. It was off by 78 K (16%; +58 K) in 18 lowest reported temperatures of growth, against 47 K for guessing, and by 267 K (50%; +255 K) in 8 of decomposition, or 126 K (24%; +37 K) with graphite, against 86 K. Temperatures outside 50 to 650 °C count as those ends, and without graphite 9 of the 15 precursors didn't decompose below 650 °C. Most of the processes that grew the metal burn the ligands of Ru, Rh or Ir, and none confirms the model's growth from a chloride, or of a silicide or an aluminide. The model also missed our pass mark on published processes for Co, Cu, Ni, Pt, W and four nitrides, with no silicide or aluminide among them. They were listed beforehand, but the model was then changed after runs on closely related cycles, and a few weren't calculated. In rev-vdW-DF2 it grew the metal in 13 of 15 that did (7 if every adsorbate crowds every other, and 4 in RPBE), though two of those were only a Cu precursor's own decomposition. The count stayed at 13 until more of nitrogen's steps were added, which made it 14, but that came after these results had been seen, so the gain is no test. It grew the metal in just 2 of 12 more that had been set aside as poorer tests. It grew a conducting nitride in 2 of 10 that did, and only from 450 °C. Of 28 that gave an oxide, another nitride or nothing, it wrongly grew the conductor in 11 (4 with that crowding), and nothing in 14. With O₂ or O₃ as the only co-reactant, all 12 processes of Co, Cu, Ni and W really gave oxides, but it gave the metal in 7. It was off by a mean 122 K (23% of the absolute temperature; +89 K with its sign) in 11 lowest reported temperatures of growth, most of all on the nitrides, against 79 K for guessing their median. In 11 temperatures of decomposition, many only bounds and none on Cu or Ni, it was off by 264 K (51%; +264 K), or 135 K (26%; +84 K) with graphite, against 66 K. Those figures count as 650 °C the 2 that didn't grow below that, and the 7 that didn't decompose (1 with graphite)."], "members": [{"member": "NiSi(010)", "note": "Any metal from the precursor by itself grows at this compound face's rates, though it would soon cover the face, so such growth may be false. As the precursor lands, a ligand already lets go of much of its hold on the metal, so its binding includes that, and its first barriers aren't those of the whole molecule. Whether a search finds such a form is partly chance, and can make similar precursors' binding differ by over 2 eV. The precursor's carbon has no sink in the model's main runs, so any that stays shuts the face, and limits the growth by assumption. A lack of deposition by the precursor alone, or a window's upper end, is therefore no sign that it's stable. In the other limit, if its carbon can also become graphite with no barrier, which may be too easy, the precursor alone first goes on depositing at 175 °C in rev-vdW-DF2. Only bare C atoms and chains become graphite, so any other fragments can jam the face, and delay that by over 100 K. Growth counts as self-limited at 225 to 250 °C in r²SCAN+rVV10, though it's unlimited at a lower temperature. Only thresholds tell the two apart, so it may still rise in step with the dose. At 325 °C in optB88-vdW the cycles don't settle, but swing, and their mean is given. Such swings need the model's uniform layer, and may not be real. In rev-vdW-DF2 at 175 to 225 °C a dose converts or removes nearly all of the main solid in the one layer within reach, so with a deeper reach it might go on. Near or below the simulated amounts of Ni*, DFT's layers rebuild the face or react, so their saturation is unsure, and a real face may go on reacting.", "rev-vdW-DF2": 0.0, "r²SCAN+rVV10": 0.0, "optB88-vdW": 0.0, "RPBE": 0.0}, {"member": "NiSi(111)", "note": "Any metal from the precursor by itself grows at this compound face's rates, though it would soon cover the face, so such growth may be false. As the precursor lands, a ligand already lets go of much of its hold on the metal, so its binding includes that, and its first barriers aren't those of the whole molecule. Whether a search finds such a form is partly chance, and can make similar precursors' binding differ by over 2 eV. The precursor's carbon has no sink in the model's main runs, so any that stays shuts the face, and limits the growth by assumption. A lack of deposition by the precursor alone, or a window's upper end, is therefore no sign that it's stable. In the other limit, if its carbon can also become graphite with no barrier, which may be too easy, the precursor alone first goes on depositing at 150 °C in rev-vdW-DF2. Only bare C atoms and chains become graphite, so any other fragments can jam the face, and delay that by over 100 K. NiI2 leaves as fast as its vapour pressure in the model allows at 275 to 375 °C in r²SCAN+rVV10. That rate is an upper bound, and the pressure can be several powers of ten off, so any etching, onset or end of growth there is unsure. At 150 °C in r²SCAN+rVV10, where no growth is given, Ni starts to deposit within 200 more cycles, though perhaps not as the pure film. A functional was run so long at one temperature at most, so growth may start late at others too.", "rev-vdW-DF2": 0.0, "r²SCAN+rVV10": 0.0, "optB88-vdW": 0.0, "RPBE": 0.0}, {"member": "NiSi₂(111)", "note": "With shared crowding, 25 K. Any metal from the precursor by itself grows at this compound face's rates, though it would soon cover the face, so such growth may be false. As the precursor lands, a ligand already lets go of much of its hold on the metal, so its binding includes that, and its first barriers aren't those of the whole molecule. Whether a search finds such a form is partly chance, and can make similar precursors' binding differ by over 2 eV. The precursor's carbon has no sink in the model's main runs, so any that stays shuts the face, and limits the growth by assumption. A lack of deposition by the precursor alone, or a window's upper end, is therefore no sign that it's stable. In the other limit, if its carbon can also become graphite with no barrier, which may be too easy, the precursor alone first goes on depositing at 325 °C in rev-vdW-DF2. Only bare C atoms and chains become graphite, so any other fragments can jam the face, and delay that by over 100 K. Growth counts as self-limited at 425 °C in rev-vdW-DF2, though it's unlimited at a lower temperature. Only thresholds tell the two apart, so it may still rise in step with the dose. In rev-vdW-DF2 at 400 °C a dose converts or removes nearly all of the main solid in the one layer within reach, so with a deeper reach it might go on. Near or below the simulated amounts of Ni*, DFT's layers rebuild the face or react, so their saturation is unsure, and a real face may go on reacting.", "rev-vdW-DF2": 0.0, "r²SCAN+rVV10": 0.0, "optB88-vdW": 0.0, "RPBE": 0.0}, {"member": "δ-Ni₂Si(100)", "note": "Any metal from the precursor by itself grows at this compound face's rates, though it would soon cover the face, so such growth may be false. As the precursor lands, a ligand already lets go of much of its hold on the metal, so its binding includes that, and its first barriers aren't those of the whole molecule. Whether a search finds such a form is partly chance, and can make similar precursors' binding differ by over 2 eV. The precursor's carbon has no sink in the model's main runs, so any that stays shuts the face, and limits the growth by assumption. A lack of deposition by the precursor alone, or a window's upper end, is therefore no sign that it's stable. In the other limit, if its carbon can also become graphite with no barrier, which may be too easy, the precursor alone first goes on depositing at 50 °C in rev-vdW-DF2. Only bare C atoms and chains become graphite, so any other fragments can jam the face, and delay that by over 100 K. NiI2 leaves as fast as its vapour pressure in the model allows at 275 to 400 °C in r²SCAN+rVV10. That rate is an upper bound, and the pressure can be several powers of ten off, so any etching, onset or end of growth there is unsure. Whether the film grows up to 400 °C in rev-vdW-DF2 is reversed if a metal atom can join or leave the film with one halogen, as at a kink. Near or below the simulated amounts of Si*, DFT's layers rebuild the face or react, so their saturation is unsure, and a real face may go on reacting.", "rev-vdW-DF2": 0.0, "r²SCAN+rVV10": 0.0, "optB88-vdW": 0.0, "RPBE": 0.0}], "agreement": {"margin": 25.0, "all methods but RPBE": {"on_each_member's_sign": {"agree": 0, "disagree": 0, "too_close_to_tell": 4}, "on_each_pair's_order": {"agree": 0, "disagree": 0, "too_close_to_tell": 6}}, "all methods": {"on_each_member's_sign": {"agree": 0, "disagree": 0, "too_close_to_tell": 4}, "on_each_pair's_order": {"agree": 0, "disagree": 0, "too_close_to_tell": 6}}, "r²SCAN+rVV10 against rev-vdW-DF2": {"on_each_member's_sign": {"agree": 0, "disagree": 0, "too_close_to_tell": 4}, "on_each_pair's_order": {"agree": 0, "disagree": 0, "too_close_to_tell": 6}, "mean_difference": 0.0, "mean_absolute_difference_as_percent_of_the_mean_size": null, "mean_absolute_difference_in_changes_between_members_as_percent_of_their_mean_size": null}, "optB88-vdW against rev-vdW-DF2": {"on_each_member's_sign": {"agree": 0, "disagree": 0, "too_close_to_tell": 4}, "on_each_pair's_order": {"agree": 0, "disagree": 0, "too_close_to_tell": 6}, "mean_difference": 0.0, "mean_absolute_difference_as_percent_of_the_mean_size": null, "mean_absolute_difference_in_changes_between_members_as_percent_of_their_mean_size": null}, "RPBE against rev-vdW-DF2": {"on_each_member's_sign": {"agree": 0, "disagree": 0, "too_close_to_tell": 4}, "on_each_pair's_order": {"agree": 0, "disagree": 0, "too_close_to_tell": 6}, "mean_difference": 0.0, "mean_absolute_difference_as_percent_of_the_mean_size": null, "mean_absolute_difference_in_changes_between_members_as_percent_of_their_mean_size": null}}}]}